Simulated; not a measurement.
{"formula": "BaNi4Si12", "space_group": "Im-3", "property": "orbital make-up of the electronic states", "method": {"name": "r²SCAN, with Löwdin's projections of the states", "program": "our DFT code", "known_error": "In our tests on 61 crystals, our DFT code and VASP agreed within 0.05 eV on a centre and 1 point on a share nine times in ten, but another choice of orbitals often changes a share by 10 to 60% of itself, and typically moves a centre by 0.1 eV, or by 0.3 for an early metal's d and 0.7 for a metal's p."}, "notes": ["Our DFT code projects the states on free atoms' orbitals, made orthogonal by Löwdin's method, and our own script averages over energy, so counts and shares are approximate.", "A shell's centre is the mean energy of the middle 80% of its filled states, over all its element's atoms, and its marks are the means around their 10% and 90% points. Its count includes its share of the bonds, so a formally empty shell has one too.", "Energies are from the Fermi level, and states are counted down to −12 eV, or −17 for Ba 5p and Si 3p. A shell may have gaps between its marks, so its centre is a mean and needn't be a level. Weight in a distant band can pull a mark far out, and the centre too.", "Densities of states are of both spins, and are converged to about 5%, except beside narrow peaks and in dips. Those at the Fermi level are averaged over about 0.1 eV, so beside a steep edge they take in its tail.", "The rest of the states lies in shells that aren't named, such as most elements' outer s, or in no orbital, as between the atoms. Most metals' empty p shells aren't projected on, so their neighbours' counts and shares take in part of that weight.", "The empty d shell of Ba is projected on for the shares, and not for the counts.", "The d shell of Ba is wide enough to take in part of the neighbours' states, so its weight at the Fermi level can be too high.", "These states are calculated without spin–orbit coupling, which would split Ba 5p."], "values": {"filled_shells": {"Ba 5p": {"electrons_per_atom": 5.9, "centre_eV": -12.45, "lower_mark_eV": -12.8, "upper_mark_eV": -8.5}, "Ni 3d": {"electrons_per_atom": 8.9, "centre_eV": -2.48, "lower_mark_eV": -4.0, "upper_mark_eV": -1.3}, "Si 3p": {"electrons_per_atom": 2.7, "centre_eV": -3.37, "lower_mark_eV": -8.7, "upper_mark_eV": -0.6}}, "states_at_the_fermi_level_per_eV_per_atom": 0.37, "mean_states_per_eV_per_atom_in_ranges_from_the_fermi_level": {"−1.5 to 0 eV": 0.64, "−0.3 to 0 eV": 0.44, "0 to 0.3 eV": 0.38, "0 to 1.5 eV": 0.24}, "shares_at_the_fermi_level_percent": {"Si 3p": 67, "Ni 3d": 16, "Ba 5d": 5, "the rest": 12}, "states_at_the_fermi_level_per_eV_per_atom_of_its_element": {"Ba 5d": 0.32, "Ni 3d": 0.25, "Si 3p": 0.35}}, "structure": {"cell": {"a": 8.145}, "sites": [["Ba", "2a", 0, 0, 0], ["Ni", "8c", 0.25, 0.25, 0.25], ["Si", "24g", 0, 0.169, 0.3551]], "relaxed_in": "r²SCAN", "starting_structure": "a guess, made by putting other elements into a known structure and scaling its cell"}, "ground_state": {"method": "r²SCAN", "program": "our DFT code", "energy_above_hull_meV_per_atom": 250, "magnetic_order": "none"}, "notes_on_the_results": {"notes": ["Within 1.5 eV of the Fermi level the density of states, per eV and atom and averaged over about 0.1 eV, is highest (0.89) at the lower end of that range. Within 1.5 eV of the Fermi level it is lowest (0.12) at +0.85 eV."]}, "run_times": {"this_property": ["Our DFT code, r²SCAN single point with density of states, 2 runs (17 atoms, 6×6×6 k-mesh, 12×12×12 k-mesh for the density of states): 19 to 20 s each on 16 vCPUs (AMD EPYC).", "Of these, the runs added for the analysis of the shells (methods run: r²SCAN) used 5.1 vCPU-minutes.", "Of these, the runs added for the analysis of the Fermi level (methods run: r²SCAN) used 5.3 vCPU-minutes.", "A calculation may also rest on runs that weren't added for it."]}}